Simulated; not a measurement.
{"property": "nucleation of a metal on a surface: a small cluster", "metal": "Rh", "atoms": 3, "substrate": "Mo(110), with half a layer of O in threefold hollows (2×1)", "series": ["Rh clusters on Mo(110), with half a layer of O in threefold hollows (2×1), by the number of atoms", "Clusters of 3 atoms on Mo(110), with half a layer of O in threefold hollows (2×1), by the metal", "Clusters of 3 Rh atoms, by the substrate"], "slab": "The slab was cut from the bulk crystal, with 4 atomic layers. The lowest 2 are held at the bulk's places. Its cell has 72 atoms. The pattern of O is borrowed from W(110).", "method": "Plane-wave PAW DFT, with a dipole correction, a 3×3 k-mesh and 0.15 eV of Gaussian smearing, from which the energies are extrapolated to none. r²SCAN+rVV10 (cutoff 570 eV) chose the structures. RPBE (510 eV) and PBEsol (510 eV) relaxed those again wherever they give a value, with no wider search. All are on r²SCAN+rVV10's lattice. In the DFT code each final energy had a search for lower electronic states with collinear spins, which doesn't try every magnetic order. There is no spin–orbit, zero-point or thermal term, and no vibrations were calculated. The free atom is in each method's lowest state, which needn't be the real atom's.", "search": "The learned potentials PET-MAD-S v1.6.0 and PET-OMat-S v1.0.0 (with D3) and a third one relaxed 594 random, grown and altered starts, some of them as deep as the lone adatom, and any that split or came within 4.3 Å of its periodic image was dropped. r²SCAN+rVV10 at 450 eV on a 2×2 k-mesh shifted off Γ began to relax 11 of their low structures, and went on with 4, of which 2 had the full settings. A potential also chose some of the relaxations' steps, but every structure here ends on DFT's own forces (at most 0.06 eV/Å, or 0.08 in the other relaxed methods). RPBE's values for the lowest cluster of 2 are from another structure, which another search had chosen, and which is 0.43 eV lower in that method. The lone adatom was relaxed from a structure that another search had found.", "definitions": "On the learned potentials most of this metal's clusters break bonds of this surface, so flat and heaped ones aren't compared. The energies are of the lowest structure that was met by relaxing clusters onto the surface, and include any reaction, so the binding against free atoms is only a lower bound. A positive binding is a gain.", "known_errors": "This method missed our own marks against measurements. In r²SCAN+rVV10, dimers' binding on metals had a median error of 47% (0.09 eV; always guessing the measured median gives 34%), too strong in 6 of 14, with the right sign in 10 of 11 changes over 0.1 eV. Lone atoms' binding, nearly all on metals, had a median error of 26% (0.53 eV; always guessing the measured median gives 15%), too strong in 21 of 26, with the right sign in 48 of 62 changes over 0.1 eV. Whether the flat cluster of six is the lower gave the observed wetting in 50 of 59 pairs, and wrongly said 'wets' in 9 and 'does not wet' in 0, while guessing that metals alone are wetted gets 50. No nitride, silica or passivated face was among these. A search of twice the effort from another seed, on 5 random pairs of this sort, ended over 0.1 eV lower for 3 of 10 structures and as much higher for 1 (by at most 0.6 eV, or 4% of that one's binding against free atoms).", "doubts": ["Some of these results are doubtful; see the notes after them."], "energies_eV": {"binding per atom, against lone adatoms": {"r²SCAN+rVV10": 0.4, "RPBE": 0.28, "PBEsol": 0.38}, "energy per atom over the bulk metal": {"r²SCAN+rVV10": 0.39, "RPBE": 0.27, "PBEsol": 0.42}, "binding per atom, against free atoms": {"r²SCAN+rVV10": 5.39, "RPBE": 4.72, "PBEsol": 6.26}}, "agreement_on_the_sign": {"binding per atom, against lone adatoms": "all 3 methods agree"}, "structures_in_r²SCAN+rVV10": {"surface_cell_ang": [[10.89, 0.0], [-3.63, 10.27]], "lowest": {"shape": "a line", "distances_between_neighbours_ang": [2.76, 2.76], "each_atom's_nearest_in_the_slab_ang": ["Mo 2.41, Mo 2.47", "Mo 2.48, Mo 2.48, Mo 2.77, Mo 2.77", "Mo 2.42, Mo 2.47, Mo 2.78"], "heights_over_the_clean_slab's_highest_atom_but_H_ang": [0.67, 0.74, 0.67], "slab_bonds_parted": {"Mo–O": 4}, "largest_move_of_a_slab_atom_but_H_ang": 1.18, "bader_charge_e": -1.33, "atoms'_Hirshfeld_moments_muB": [0.0, 0.0, 0.0], "moment_of_the_cell_muB": 0.0, "work_function_eV": 4.56, "binding_within_the_cluster_lifted_off_and_frozen_eV": 3.12, "binding_of_that_frozen_cluster_to_the_slab_eV": 13.07, "distance_to_its_periodic_image_ang": 5.4, "atoms_from_its_middle_ang": ["Rh -0.85 2.63 -0.02", "Rh 0.00 0.00 0.05", "Rh 0.85 -2.63 -0.02"], "nearest_slab_atoms_ang": ["Mo -0.02 4.00 -1.82", "Mo 0.02 -4.00 -1.82", "Mo 1.78 -1.12 -1.75", "Mo -1.78 1.12 -1.75", "Mo 0.89 1.39 -1.80", "Mo -0.89 -1.39 -1.80", "Mo -2.65 3.79 -1.79", "Mo 2.65 -3.79 -1.79", "O -1.44 -4.80 -0.68", "O 1.44 4.80 -0.68", "O -2.36 -2.24 -0.67", "O 2.36 2.24 -0.67", "O -4.10 2.95 -0.68", "O 4.10 -2.95 -0.68", "O 3.28 -0.33 -0.66", "O -3.28 0.33 -0.66"]}}, "lone_adatom": {"binding_against_the_free_atom_eV": {"r²SCAN+rVV10": 5.0, "RPBE": 4.44, "PBEsol": 5.88}, "in_r²SCAN+rVV10": {"each_atom's_nearest_in_the_slab_ang": ["Mo 2.41, Mo 2.44, Mo 2.76"], "heights_over_the_clean_slab's_highest_atom_but_H_ang": [0.68], "slab_bonds_parted": {"Mo–O": 2}, "largest_move_of_a_slab_atom_but_H_ang": 2.56, "bader_charge_e": -0.47, "atoms'_Hirshfeld_moments_muB": [0.0], "moment_of_the_cell_muB": 0.0, "work_function_eV": 4.86}}, "free_atom's_unpaired_electrons": {"r²SCAN+rVV10": 3.0, "RPBE": 3.0, "PBEsol": 3.0}, "bulk_metal_cohesive_energy_eV": {"r²SCAN+rVV10": 5.79, "RPBE": 4.99, "PBEsol": 6.67}, "clean_slab_in_r²SCAN+rVV10": {"work_function_eV": 5.16}, "other_runs": "Those of the lone adatom, the clean slab and the other references are in this pair's record of two atoms, and each smaller cluster's in its own.", "notes_on_the_results": {"doubts": ["Under the lone adatom, a slab atom over 4.5 Å away moved by 2.6 Å, so its energy may include a change of the surface itself.", "Under the lowest cluster of 2, a slab atom over 4.5 Å away moved by 2.6 Å, so its energy may include a change of the surface itself.", "On the learned potentials, bonds of the slab parted under 88% of the clusters of four that were let down on it. Such structures are many, so a lower one may well have been missed, for the lone adatom too."]}, "run_times": ["relaxations with a learned potential, and not DFT, 2 runs (75 atoms): 8 to 10 s each on one shared H100.", "search for a cluster's structures on the learned potential PET-MAD-S v1.6.0 (75 atoms): 600 s on 8 vCPUs (Intel Xeon).", "search for a cluster's structures on the learned potential PET-OMat-S v1.0.0 (75 atoms): 1,004 s on 8 vCPUs (Intel Xeon).", "r²SCAN+rVV10 points of a first look at a cluster, in the DFT code, 3 runs (75 atoms): 291 to 485 s each on 8 vCPUs (AMD EPYC).", "r²SCAN+rVV10 points of a first look at a cluster (first steps chosen on PET-MAD-S v1.6.0, corrected to them), in the DFT code, 4 runs (75 atoms): 239 to 330 s each on 8 vCPUs (AMD EPYC).", "r²SCAN+rVV10 points of a first look at a cluster (first steps chosen on PET-OMat-S v1.0.0, corrected to them), in the DFT code (75 atoms): 663 s on 8 vCPUs (Intel Xeon).", "r²SCAN+rVV10 points that relax a cluster, with the search for lower states (first steps chosen on PET-MAD-S v1.6.0, corrected to them), in the DFT code, 2 runs (75 atoms): 1,028 to 2,967 s each on 16 vCPUs (AMD EPYC, AMD EPYC 9755).", "search for a cluster's structures at the lone adatom's depth, on the learned potential PET-MAD-S v1.6.0 (75 atoms): 130 s on 16 vCPUs (AMD EPYC).", "search for a cluster's structures at the lone adatom's depth, on the learned potential PET-OMat-S v1.0.0 (75 atoms): 247 s on 16 vCPUs (AMD EPYC).", "r²SCAN+rVV10 points of a first look at a cluster (first steps chosen on PET-MAD-S v1.6.0, corrected to them), in the DFT code, 2 runs (75 atoms): 29 to 41 s each on one H100.", "r²SCAN+rVV10 points of a first look at a cluster (first steps chosen on PET-OMat-S v1.0.0, corrected to them), in the DFT code (75 atoms): 20 s on one H100.", "RPBE points that relax a cluster, with the search for lower states (first steps chosen on PET-MAD-S v1.6.0, corrected to them), in the DFT code (75 atoms): 531 s on 16 vCPUs (AMD EPYC).", "PBEsol points that relax a cluster, with the search for lower states (first steps chosen on PET-MAD-S v1.6.0, corrected to them), in the DFT code (75 atoms): 664 s on 16 vCPUs (Intel Xeon).", "r²SCAN+rVV10 single points of a cluster lifted off its slab, with the search for lower states, in the DFT code (3 atoms): 601 s on 8 vCPUs (AMD EPYC)."]}